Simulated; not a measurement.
{"material": "Fd-3m ZnAl₂S₄(100) on P6₃/mmc BaNiO₃(11-20)", "family": "junctions of semiconductors and insulators", "design": {"substrate": "BaNiO3", "film": "ZnAl2S4", "fit": 1}, "method": "One abrupt interface between two stoichiometric slabs in vacuum, at 0 K, with the film strained to the substrate. Indices are on the axes of each space group's standard setting. Each crystal was relaxed beforehand in r²SCAN+rVV10 in VASP. The learned potential PET-MAD ranked its faces and endings, and with D3 chose the arrangement, and but for magnetic metals and some other magnets set the film's thinning and inner displacements and each slab's far face, which DFT holds as they are. r²SCAN+rVV10 in our DFT code (PAW, 480 eV, dipole correction) relaxed up to 6 Å on each side of the interface, and the same atoms of each slab alone, for up to three pairs of endings. The values are those of the pair with the highest work of separation less the cost of its two cuts, which is the potential's less what the bare slabs gain in DFT. A further search with PET-MAD and D3 then tried ZnAl₂S₄(100) ending in a chessboard of its tetrahedral cations, which needs a doubled cell. Its best pair of endings was relaxed in the same way, with its next if that was within 0.5 J/m², unless the potential put them over 1.5 J/m² behind the first search's best. They're ranked against single points of the first search's leading pair on that build, whose relaxed bare substrate they use where they share it. In that ranking the cuts' costs are from the bare slabs' DFT energies, with the potential's allowance for one face of a slab having relaxed more than the other. Any lead of under 0.4 J/m² then counts as a tie. Band edges are those of the unstrained bulk crystals in HSE06, plus any spin–orbit shift, lined up by the atoms' potentials in each slab's middle, and followed to the interface along any field there. The spin–orbit shifts of BaNiO₃ and ZnAl₂S₄ are from r²SCAN in VASP.", "check_against_measurements": {"summary": "The valence offsets were compared with published measurements on 103 pairs, whatever face was measured, and the conduction offsets on 40, many of them derived from measured gaps. They were 0.91 and 0.93 eV off (root mean square). Half of the valence offsets were within 0.38 eV, but 19 missed by over 1 eV, and the worst by 3.9 eV. Sorted afterwards, those with a face that is said to be made neutral by a partly filled plane, or with a warning of a field, did no better than predicting no change, and those with a gap of over 6 eV were about 1.2 eV off. The work and the dipole are unchecked. About a fifth of the library was added after this comparison: most of its magnets, ordered alloys and semimetals, every crystal of over 24 atoms, and those with Pr, Nd or a noble gas.", "properties": {"valence offset": {"bar": "missed, with a mean error in a change of 0.92 eV, against a bar of 0.35 and 1.76 for predicting no change", "least_change_taken_as_resolved": "0.95 eV"}, "conduction offset": {"bar": "missed, with a mean error in a change of 0.70 eV, against a bar of 0.35 and 1.42 for predicting no change", "least_change_taken_as_resolved": "0.95 eV"}}}, "known_limit": "Our DFT code often warns that a k-mesh, which is shifted off Γ, lacks the crystal's symmetry. For 107 bulk crystals with that warning, the HSE06 gaps were within 0.1 eV of VASP's. Its effect on the slabs is untested.", "warnings": ["Nothing tests how far the two crystals would react in time, or whether this interface could be grown. Other faces, endings or oxygen contents can give very different values."], "caution": "Some of these results are doubtful; see the notes after them.", "substrate": {"formula": "BaNiO3", "space_group": "P6_3/mmc", "lattice_lengths_A": [5.616, 5.616, 4.764], "face": "(11-20)", "cells_in_the_ending": 1, "outer_planes_before_relaxing": "O₂, Ba₂Ni₂O₂ at 1.2 Å, O₂ at 2.5 Å, O₂ at 2.8 Å", "on_the_relaxed_bare_face": "each element's outermost atom lies at a depth of 0.0 Å for O, 1.2 Å for Ni and 1.2 Å for Ba", "hse06_gap_eV": 3.16, "r2scan_rvv10_gap_without_spin_orbit_coupling_eV": 1.62, "spin_orbit_coupling_included": true, "bare_ionisation_energy_eV": 7.06, "bare_electron_affinity_eV": 3.9}, "film": {"formula": "ZnAl2S4", "space_group": "Fd-3m", "lattice_lengths_A": [9.982, 9.982, 9.982], "face": "(100)", "cells_in_the_ending": 2, "outer_planes_before_relaxing": "Zn, Al₄S₈ at 1.2 Å, Zn₂ at 2.5 Å", "on_the_relaxed_bare_face": "each element's outermost atom lies at a depth of 0.0 Å for S, 0.5 Å for Zn and 1.0 Å for Al", "note": "The lattice lengths are the unstrained crystal's, and the bare levels the strained film's.", "hse06_gap_eV": 3.41, "r2scan_rvv10_gap_without_spin_orbit_coupling_eV": 2.88, "spin_orbit_coupling_included": true, "bare_ionisation_energy_eV": 7.14, "bare_electron_affinity_eV": 3.73}, "fit": "2 cells of ZnAl₂S₄(100) on 2 of BaNiO₃(11-20), with [010] along [0001], in 92.7 Å² and 272 atoms; the film is strained by −2.6% and −4.6% in the plane and +4.2% along its normal", "values": {"valence_offset_eV": 1.94, "conduction_offset_eV": 2.18, "work_of_separation_J_per_m2": 1.14, "shortest_distance_across_A": 1.92, "interface_dipole_eV": 2.01, "alignment": "staggered (type II), with the lower conduction edge in BaNiO₃ and the higher valence edge in ZnAl₂S₄"}, "standard_errors": {}, "definitions": {"valence_offset_eV": "The film's valence edge less the substrate's.", "conduction_offset_eV": "The film's conduction edge less the substrate's.", "work_of_separation_J_per_m2": "The energy to part the interface into two relaxed slabs, with the film still strained.", "shortest_distance_across_A": "The shortest distance between an atom of the substrate and one of the film.", "interface_dipole_eV": "How far joining raises the film's levels against the substrate's, from where a common vacuum level puts them."}, "search": ["the learned potential PET-MAD, with D3's dispersion, relaxed 32 placings in its first search and 32 more in its further one, and has a work of separation of 1.30 J/m² for the reported placing", "BaNiO₃ ends, before relaxing and in one cell of its face, in O₂, Ba₂Ni₂O₂ at 1.2 Å, O₂ at 2.5 Å, O₂ at 2.8 Å", "ZnAl₂S₄(100) is made neutral by a partly filled outer plane, and ends, before relaxing and in 2 cells of its face, in Zn, Al₄S₈ at 1.2 Å, Zn₂ at 2.5 Å"], "other_endings": ["in the same functional, on the earlier build, with ZnAl₂S₄ ending in AlS₂, Zn at 1.3 Å, Al₂S₄ at 2.6 Å (the cut goes through a plane of Al₂S₄, and leaves it partly filled, with AlS₂) (in 1 cell of its face), which ranks 0.57 J/m² behind: valence offset −0.70 eV, conduction offset −0.45 eV, dipole +0.60 eV and work of separation 0.94 J/m², with a bare ionisation energy of 8.39 eV for ZnAl₂S₄ and S–O nearest across (its joined cell's furthest atom, of S, moved 3.38 Å; less sure, for a field in a slab, next to no gap in the joined cell, states deep in a bare slab's gap, a rearranged joined cell and a rearranged bare slab)"], "bonding": "shortest distance across 1.92 Å (Al–O, the film's atom first); contacts within 1.17 times their covalent radii and 0.7 Å of both atoms' shortest: Al–O 2.2 per nm² at 1.92–1.93 Å, Zn–O 2.2 per nm² at 1.97 Å, S–Ba 4.3 per nm² at 3.20–3.27 Å", "structure": {"cell_A": [[9.527, 0.0, 0.0], [0.0, 9.726, 0.0], [0.0, 0.0, 56.0]], "symbols": "O O Ba Ba Ni Ni O O O O O O Ba Ba Ni Ni O O O O O O Ba Ba Ni Ni O O O O O O Ba Ba Ni Ni O O O O O O Ba Ba Ni Ni O O O O O O Ba Ba Ni Ni O O O O O O Ba Ba Ni Ni O O O O O O Ba Ba Ni Ni O O O O O O Ba Ba Ni Ni O O O O O O Ba Ba Ni Ni O O O O O O Ba Ba Ni Ni O O O O O O Ba Ba Ni Ni O O O O O O Ba Ba Ni Ni O O O O O O Ba Ba Ni Ni O O O O O O Ba Ba Ni Ni O O O O O O Ba Ba Ni Ni O O O O Zn S S S S Al Al Al Al S S S S Zn Zn S S S S Al Al Al Al S S S S Zn Zn S S S S Al Al Al Al S S S S Zn Zn S S S S Al Al Al Al S S S S Zn Zn S S S S Al Al Al Al S S S S Zn Zn S S S S Al Al Al Al S S S S Zn Zn S S S S Al Al Al Al S S S S Zn Zn S S S S Al Al Al Al S S S S Zn", "substrate_atoms": 160, "positions_from_the_learned_potential_A": [[1.18, 9.01, 6.61], [3.56, 0.71, 6.61], [1.19, 6.75, 7.85], [3.56, 2.98, 7.86], [2.37, 0.0, 7.79], [9.51, 0.0, 7.79], [3.56, 8.26, 7.83], [1.18, 1.46, 7.83], [3.56, 0.74, 9.09], [1.18, 8.98, 9.09], [1.19, 4.15, 9.19], [3.57, 5.58, 9.19], [1.18, 1.58, 10.6], [3.57, 8.14, 10.6], [2.38, 4.86, 10.46], [0.0, 4.86, 10.46], [3.57, 3.42, 10.48], [1.19, 6.31, 10.48], [3.57, 5.57, 11.72], [1.19, 4.16, 11.72], [1.19, 9.01, 12.14], [3.57, 0.72, 12.14], [1.19, 6.48, 13.39], [3.57, 3.24, 13.39], [2.38, 0.0, 13.39], [0.0, 0.0, 13.39], [3.57, 8.28, 13.39], [1.19, 1.44, 13.39], [3.57, 0.72, 14.64], [1.19, 9.01, 14.64], [1.19, 4.14, 14.95], [3.57, 5.58, 14.95], [1.19, 1.62, 16.2], [3.57, 8.11, 16.2], [2.38, 4.86, 16.2], [0.0, 4.86, 16.2], [3.57, 3.42, 16.2], [1.19, 6.31, 16.2], [3.57, 5.58, 17.45], [1.19, 4.14, 17.45], [1.19, 9.01, 17.76], [3.57, 0.72, 17.76], [1.19, 6.48, 19.01], [3.57, 3.24, 19.01], [2.38, 0.0, 19.01], [0.0, 0.0, 19.01], [3.57, 8.28, 19.01], [1.19, 1.44, 19.01], [3.57, 0.72, 20.26], [1.19, 9.01, 20.26], [1.19, 4.14, 20.57], [3.57, 5.58, 20.57], [1.19, 1.62, 21.82], [3.57, 8.11, 21.82], [2.38, 4.86, 21.82], [0.0, 4.86, 21.82], [3.57, 3.42, 21.82], [1.19, 6.31, 21.82], [3.57, 5.58, 23.06], [1.19, 4.14, 23.06], [1.19, 9.03, 23.47], [3.58, 0.69, 23.47], [1.19, 6.5, 24.57], [3.57, 3.23, 24.56], [2.38, 9.73, 24.73], [0.0, 0.02, 24.73], [3.57, 8.27, 24.7], [1.2, 1.45, 24.71], [3.58, 0.7, 26.0], [1.19, 9.02, 26.0], [1.23, 4.17, 26.09], [3.78, 5.55, 26.1], [1.15, 1.81, 27.4], [3.65, 7.91, 27.38], [2.51, 4.86, 27.27], [0.13, 4.93, 27.42], [3.66, 3.37, 27.31], [1.36, 6.35, 27.31], [3.63, 5.58, 28.54], [1.37, 4.14, 28.54], [5.94, 9.01, 6.61], [8.32, 0.71, 6.61], [5.96, 6.75, 7.85], [8.32, 2.98, 7.86], [7.13, 0.0, 7.79], [4.75, 0.0, 7.79], [8.32, 8.26, 7.83], [5.94, 1.46, 7.83], [8.32, 0.74, 9.09], [5.94, 8.98, 9.09], [5.96, 4.15, 9.19], [8.34, 5.58, 9.19], [5.95, 1.58, 10.6], [8.34, 8.14, 10.6], [7.15, 4.86, 10.46], [4.76, 4.86, 10.46], [8.34, 3.42, 10.48], [5.96, 6.31, 10.48], [8.34, 5.57, 11.72], [5.96, 4.16, 11.72], [5.95, 9.01, 12.14], [8.34, 0.72, 12.14], [5.95, 6.48, 13.39], [8.34, 3.24, 13.39], [7.15, 0.0, 13.39], [4.76, 0.0, 13.39], [8.34, 8.28, 13.39], [5.95, 1.44, 13.39], [8.34, 0.72, 14.64], [5.95, 9.01, 14.64], [5.95, 4.14, 14.95], [8.34, 5.58, 14.95], [5.95, 1.62, 16.2], [8.34, 8.11, 16.2], [7.15, 4.86, 16.2], [4.76, 4.86, 16.2], [8.34, 3.42, 16.2], [5.95, 6.31, 16.2], [8.34, 5.58, 17.45], [5.95, 4.14, 17.45], [5.95, 9.01, 17.76], [8.34, 0.72, 17.76], [5.95, 6.48, 19.01], [8.34, 3.24, 19.01], [7.15, 0.0, 19.01], [4.76, 0.0, 19.01], [8.34, 8.28, 19.01], [5.95, 1.44, 19.01], [8.34, 0.72, 20.26], [5.95, 9.01, 20.26], [5.95, 4.14, 20.57], [8.34, 5.58, 20.57], [5.95, 1.62, 21.82], [8.34, 8.11, 21.82], [7.15, 4.86, 21.82], [4.76, 4.86, 21.82], [8.34, 3.42, 21.82], [5.95, 6.31, 21.82], [8.34, 5.58, 23.06], [5.95, 4.14, 23.06], [5.97, 9.01, 23.48], [8.33, 0.72, 23.48], [5.99, 6.45, 24.6], [8.36, 3.27, 24.61], [7.15, 0.0, 24.72], [4.77, 9.71, 24.72], [8.34, 8.29, 24.71], [5.95, 1.44, 24.71], [8.33, 0.74, 26.0], [5.96, 8.99, 26.01], [6.14, 4.1, 26.24], [8.4, 5.63, 26.24], [5.95, 1.73, 27.39], [8.29, 8.0, 27.4], [7.27, 4.86, 27.51], [4.88, 4.81, 27.43], [8.49, 3.47, 27.42], [6.04, 6.27, 27.43], [8.5, 5.77, 28.71], [6.05, 3.97, 28.71], [7.29, 9.71, 49.39], [8.34, 6.03, 49.32], [1.33, 8.66, 49.31], [3.7, 1.05, 49.31], [6.21, 3.68, 49.32], [8.48, 3.84, 48.76], [6.07, 5.87, 48.76], [3.51, 8.49, 48.76], [1.52, 1.22, 48.76], [3.72, 6.12, 48.85], [1.31, 3.59, 48.85], [8.73, 1.5, 49.14], [5.84, 8.22, 49.13], [0.16, 7.25, 47.9], [4.87, 2.45, 47.9], [1.28, 1.28, 46.46], [3.75, 8.43, 46.46], [6.05, 6.15, 46.46], [8.51, 3.56, 46.46], [6.08, 8.5, 46.35], [8.48, 1.21, 46.35], [1.37, 3.68, 46.5], [3.67, 6.03, 46.5], [1.33, 6.03, 46.27], [8.43, 8.58, 46.36], [6.13, 1.13, 46.36], [3.71, 3.68, 46.27], [2.52, 9.72, 45.06], [7.28, 4.85, 45.06], [8.43, 1.14, 43.97], [1.36, 3.71, 43.97], [3.67, 6.0, 43.97], [6.13, 8.57, 43.97], [8.47, 8.5, 43.81], [6.09, 1.21, 43.81], [3.71, 3.64, 43.81], [1.33, 6.07, 43.81], [3.75, 1.28, 43.66], [1.29, 8.43, 43.66], [8.51, 6.14, 43.66], [6.05, 3.57, 43.66], [0.13, 2.42, 42.51], [4.9, 7.29, 42.51], [1.29, 6.14, 41.37], [3.75, 3.57, 41.37], [6.05, 1.28, 41.37], [8.51, 8.43, 41.37], [6.09, 3.64, 41.21], [8.47, 6.07, 41.21], [1.33, 8.5, 41.21], [3.71, 1.21, 41.21], [1.36, 1.14, 41.06], [8.44, 3.71, 41.06], [6.13, 6.0, 41.06], [3.67, 8.57, 41.06], [2.52, 4.85, 39.91], [7.28, 9.72, 39.91], [8.43, 6.0, 38.77], [1.36, 8.57, 38.77], [3.67, 1.14, 38.77], [6.13, 3.71, 38.77], [8.47, 3.64, 38.61], [6.09, 6.07, 38.61], [3.71, 8.5, 38.61], [1.33, 1.21, 38.61], [3.75, 6.14, 38.46], [1.29, 3.57, 38.46], [8.51, 1.28, 38.46], [6.05, 8.43, 38.46], [0.13, 7.29, 37.31], [4.9, 2.42, 37.31], [1.29, 1.28, 36.17], [3.75, 8.43, 36.17], [6.05, 6.14, 36.17], [8.51, 3.57, 36.17], [6.09, 8.5, 36.01], [8.47, 1.21, 36.01], [1.33, 3.64, 36.01], [3.71, 6.07, 36.01], [1.36, 6.0, 35.86], [8.44, 8.57, 35.86], [6.13, 1.14, 35.86], [3.67, 3.71, 35.86], [2.51, 9.72, 34.75], [7.28, 4.85, 34.68], [8.46, 1.1, 33.53], [1.38, 3.68, 33.57], [3.65, 6.03, 33.57], [6.1, 8.61, 33.53], [8.41, 8.46, 33.26], [6.15, 1.25, 33.25], [3.76, 3.68, 33.42], [1.27, 6.03, 33.42], [3.78, 1.28, 33.4], [1.25, 8.43, 33.39], [8.48, 6.13, 33.26], [6.08, 3.58, 33.25], [0.12, 2.42, 32.06], [4.91, 7.3, 32.06], [1.22, 6.22, 31.05], [3.81, 3.49, 31.04], [5.99, 1.28, 30.78], [8.57, 8.43, 30.78], [6.13, 3.78, 30.55], [8.44, 5.93, 30.56], [1.32, 8.6, 31.11], [3.7, 1.11, 31.11], [1.45, 1.13, 30.58], [8.42, 3.62, 30.64], [6.14, 6.09, 30.66], [3.59, 8.57, 30.58], [2.51, 4.85, 29.96]], "relaxed_positions_A": [[1.18, 9.01, 6.61], [3.56, 0.71, 6.61], [1.19, 6.75, 7.85], [3.56, 2.98, 7.86], [2.37, 0.0, 7.79], [9.51, 0.0, 7.79], [3.56, 8.26, 7.83], [1.18, 1.46, 7.83], [3.56, 0.74, 9.09], [1.18, 8.98, 9.09], [1.19, 4.15, 9.19], [3.57, 5.58, 9.19], [1.18, 1.58, 10.6], [3.57, 8.14, 10.6], [2.38, 4.86, 10.46], [0.0, 4.86, 10.46], [3.57, 3.42, 10.48], [1.19, 6.31, 10.48], [3.57, 5.57, 11.72], [1.19, 4.16, 11.72], [1.19, 9.01, 12.14], [3.57, 0.72, 12.14], [1.19, 6.48, 13.39], [3.57, 3.24, 13.39], [2.38, 0.0, 13.39], [0.0, 0.0, 13.39], [3.57, 8.28, 13.39], [1.19, 1.44, 13.39], [3.57, 0.72, 14.64], [1.19, 9.01, 14.64], [1.19, 4.14, 14.95], [3.57, 5.58, 14.95], [1.19, 1.62, 16.2], [3.57, 8.11, 16.2], [2.38, 4.86, 16.2], [0.0, 4.86, 16.2], [3.57, 3.42, 16.2], [1.19, 6.31, 16.2], [3.57, 5.58, 17.45], [1.19, 4.14, 17.45], [1.19, 9.01, 17.76], [3.57, 0.72, 17.76], [1.19, 6.48, 19.01], [3.57, 3.24, 19.01], [2.38, 0.0, 19.01], [0.0, 0.0, 19.01], [3.57, 8.28, 19.01], [1.19, 1.44, 19.01], [3.57, 0.72, 20.26], [1.19, 9.01, 20.26], [1.19, 4.14, 20.57], [3.57, 5.58, 20.57], [1.19, 1.62, 21.82], [3.57, 8.11, 21.82], [2.38, 4.86, 21.82], [0.0, 4.86, 21.82], [3.57, 3.42, 21.82], [1.19, 6.31, 21.82], [3.57, 5.58, 23.06], [1.19, 4.14, 23.06], [1.16, 9.03, 23.45], [3.56, 0.69, 23.44], [1.18, 6.51, 24.59], [3.57, 3.22, 24.58], [2.36, 9.72, 24.7], [-0.02, 0.01, 24.7], [3.55, 8.28, 24.68], [1.18, 1.45, 24.68], [3.56, 0.69, 25.96], [1.17, 9.03, 25.96], [1.23, 4.17, 26.06], [3.78, 5.55, 26.06], [1.11, 1.8, 27.43], [3.65, 7.91, 27.4], [2.51, 4.85, 27.25], [0.13, 4.93, 27.4], [3.67, 3.38, 27.29], [1.36, 6.34, 27.29], [3.65, 5.57, 28.5], [1.37, 4.14, 28.5], [5.94, 9.01, 6.61], [8.32, 0.71, 6.61], [5.96, 6.75, 7.85], [8.32, 2.98, 7.86], [7.13, 0.0, 7.79], [4.75, 0.0, 7.79], [8.32, 8.26, 7.83], [5.94, 1.46, 7.83], [8.32, 0.74, 9.09], [5.94, 8.98, 9.09], [5.96, 4.15, 9.19], [8.34, 5.58, 9.19], [5.95, 1.58, 10.6], [8.34, 8.14, 10.6], [7.15, 4.86, 10.46], [4.76, 4.86, 10.46], [8.34, 3.42, 10.48], [5.96, 6.31, 10.48], [8.34, 5.57, 11.72], [5.96, 4.16, 11.72], [5.95, 9.01, 12.14], [8.34, 0.72, 12.14], [5.95, 6.48, 13.39], [8.34, 3.24, 13.39], [7.15, 0.0, 13.39], [4.76, 0.0, 13.39], [8.34, 8.28, 13.39], [5.95, 1.44, 13.39], [8.34, 0.72, 14.64], [5.95, 9.01, 14.64], [5.95, 4.14, 14.95], [8.34, 5.58, 14.95], [5.95, 1.62, 16.2], [8.34, 8.11, 16.2], [7.15, 4.86, 16.2], [4.76, 4.86, 16.2], [8.34, 3.42, 16.2], [5.95, 6.31, 16.2], [8.34, 5.58, 17.45], [5.95, 4.14, 17.45], [5.95, 9.01, 17.76], [8.34, 0.72, 17.76], [5.95, 6.48, 19.01], [8.34, 3.24, 19.01], [7.15, 0.0, 19.01], [4.76, 0.0, 19.01], [8.34, 8.28, 19.01], [5.95, 1.44, 19.01], [8.34, 0.72, 20.26], [5.95, 9.01, 20.26], [5.95, 4.14, 20.57], [8.34, 5.58, 20.57], [5.95, 1.62, 21.82], [8.34, 8.11, 21.82], [7.15, 4.86, 21.82], [4.76, 4.86, 21.82], [8.34, 3.42, 21.82], [5.95, 6.31, 21.82], [8.34, 5.58, 23.06], [5.95, 4.14, 23.06], [5.95, 9.01, 23.45], [8.31, 0.72, 23.45], [5.99, 6.45, 24.62], [8.36, 3.27, 24.63], [7.13, 0.0, 24.7], [4.75, 9.71, 24.69], [8.33, 8.3, 24.69], [5.93, 1.43, 24.68], [8.31, 0.73, 25.97], [5.94, 8.99, 25.96], [6.14, 4.1, 26.21], [8.4, 5.64, 26.21], [5.94, 1.72, 27.43], [8.25, 8.01, 27.46], [7.27, 4.86, 27.48], [4.89, 4.8, 27.4], [8.49, 3.48, 27.38], [6.04, 6.26, 27.38], [8.49, 5.74, 28.66], [6.07, 3.98, 28.65], [7.3, 9.71, 49.35], [8.36, 6.03, 49.28], [1.34, 8.66, 49.27], [3.71, 1.05, 49.28], [6.22, 3.69, 49.28], [8.49, 3.84, 48.72], [6.08, 5.87, 48.72], [3.52, 8.49, 48.72], [1.53, 1.22, 48.72], [3.73, 6.12, 48.81], [1.32, 3.59, 48.81], [8.74, 1.5, 49.1], [5.85, 8.22, 49.1], [0.18, 7.25, 47.87], [4.88, 2.45, 47.87], [1.29, 1.29, 46.42], [3.76, 8.43, 46.42], [6.06, 6.15, 46.42], [8.52, 3.56, 46.42], [6.1, 8.5, 46.32], [8.49, 1.22, 46.32], [1.38, 3.68, 46.46], [3.68, 6.03, 46.46], [1.34, 6.03, 46.23], [8.44, 8.58, 46.32], [6.15, 1.13, 46.32], [3.72, 3.68, 46.23], [2.53, 9.72, 45.02], [7.29, 4.86, 45.02], [8.45, 1.14, 43.93], [1.37, 3.71, 43.93], [3.68, 6.0, 43.93], [6.14, 8.57, 43.93], [8.48, 8.51, 43.78], [6.1, 1.21, 43.78], [3.72, 3.64, 43.78], [1.34, 6.07, 43.78], [3.76, 1.28, 43.62], [1.3, 8.44, 43.62], [8.52, 6.14, 43.62], [6.06, 3.57, 43.62], [0.15, 2.43, 42.48], [4.91, 7.29, 42.48], [1.3, 6.14, 41.33], [3.76, 3.57, 41.33], [6.06, 1.28, 41.33], [8.52, 8.44, 41.33], [6.1, 3.64, 41.17], [8.48, 6.07, 41.18], [1.34, 8.51, 41.17], [3.72, 1.21, 41.18], [1.37, 1.14, 41.02], [8.45, 3.71, 41.02], [6.14, 6.01, 41.02], [3.68, 8.57, 41.02], [2.53, 4.86, 39.88], [7.29, 9.72, 39.88], [8.45, 6.0, 38.73], [1.37, 8.57, 38.73], [3.68, 1.14, 38.73], [6.14, 3.71, 38.73], [8.48, 3.64, 38.58], [6.1, 6.07, 38.57], [3.72, 8.51, 38.58], [1.34, 1.21, 38.57], [3.76, 6.14, 38.42], [1.3, 3.57, 38.42], [8.52, 1.28, 38.42], [6.06, 8.44, 38.42], [0.15, 7.29, 37.28], [4.91, 2.43, 37.28], [1.3, 1.28, 36.13], [3.76, 8.44, 36.13], [6.06, 6.14, 36.13], [8.52, 3.57, 36.13], [6.1, 8.51, 35.97], [8.48, 1.21, 35.98], [1.34, 3.64, 35.97], [3.72, 6.07, 35.98], [1.37, 6.01, 35.82], [8.45, 8.57, 35.82], [6.14, 1.14, 35.82], [3.68, 3.71, 35.82], [2.53, 9.72, 34.74], [7.29, 4.86, 34.65], [8.47, 1.1, 33.48], [1.39, 3.68, 33.52], [3.66, 6.03, 33.52], [6.12, 8.61, 33.48], [8.43, 8.46, 33.31], [6.15, 1.25, 33.31], [3.77, 3.68, 33.4], [1.29, 6.04, 33.4], [3.79, 1.27, 33.35], [1.27, 8.44, 33.35], [8.49, 6.14, 33.19], [6.09, 3.57, 33.19], [0.14, 2.42, 32.03], [4.92, 7.3, 32.03], [1.24, 6.24, 31.0], [3.82, 3.48, 31.0], [6.0, 1.28, 30.67], [8.59, 8.44, 30.68], [6.14, 3.77, 30.56], [8.45, 5.95, 30.57], [1.33, 8.61, 31.07], [3.73, 1.11, 31.08], [1.47, 1.14, 30.53], [8.45, 3.62, 30.59], [6.15, 6.09, 30.59], [3.6, 8.57, 30.53], [2.51, 4.84, 29.94]], "largest_force_eV_per_A": 0.023}, "notes_on_the_results": {"warnings": ["Alone, the slab of BaNiO₃ has states deep in its gap, as a face that isn't fully reconstructed does. Its bare levels, the dipole and the work may therefore be far from a real surface's, and so may the line-up where the crystals hardly bond.", "The slab of ZnAl₂S₄ carries a field, by which its levels are put 0.15 eV higher at the interface than in its middle. The values are less sure for that.", "ZnAl₂S₄'s bare levels, and so the dipole, are those of its partly filled plane, and may be far from a real surface's. So may the line-up, where the crystals hardly bond.", "Alone, the slab of ZnAl₂S₄ has rearranged, moving an atom of S by 1.2 Å. Its bare levels are that slab's, and the work is measured against it.", "The comparison with measurements was made on an earlier build than this pair's runs, and wasn't repeated on theirs.", "The comparison with measurements had no search of the whole zone, and took every spin–orbit shift from r²SCAN, so it doesn't test how the edges of BaNiO₃ are found here."]}, "run_times": ["structure search with the learned potential PET-MAD and D3 (272 atoms): 816 s on 16 vCPUs (Intel Xeon).", "r²SCAN+rVV10 potentials and edges of a bulk crystal in our DFT code, 2 runs (10 to 14 atoms): 5 to 11 s each on 16 vCPUs (AMD EPYC, Intel Xeon).", "HSE06 band edges of a bulk crystal in our DFT code, 2 runs (10 to 14 atoms): 9 to 12 s each on 16 vCPUs (AMD EPYC).", "r²SCAN+rVV10 relaxation of a slab in our DFT code, 3 runs (112 to 272 atoms): 98 to 1,800 s each on 16 vCPUs (AMD EPYC, Intel Xeon).", "r²SCAN+rVV10 single point of a slab in our DFT code, 3 runs (112 to 272 atoms): 33 to 680 s each on 16 vCPUs (AMD EPYC, Intel Xeon).", "structure search with the learned potential PET-MAD and D3 (272 atoms): 729 s on 16 vCPUs (AMD EPYC).", "r²SCAN+rVV10 single point of a slab in our DFT code, 2 runs (272 atoms): 247 to 655 s each on 16 vCPUs (AMD EPYC, Intel Xeon).", "r²SCAN+rVV10 single point of a slab in our DFT code, 3 runs (112 to 160 atoms): 47 to 118 s each on 8 vCPUs (AMD EPYC).", "potentials and band edges of a bulk crystal in our DFT code, in r²SCAN+rVV10, 2 runs (10 to 14 atoms): 4 to 6 s each on 16 vCPUs (AMD EPYC, Intel Xeon).", "r²SCAN+rVV10 relaxation of a slab in our DFT code (272 atoms): 234 s on 32 vCPUs (AMD EPYC).", "r²SCAN+rVV10 relaxation of a slab in our DFT code (112 atoms): 103 s on 16 vCPUs (Intel Xeon).", "energies of bare slabs, with their faces cut and relaxed, in the learned potential PET-MAD with D3 (112 atoms): 187 s on 4 vCPUs (AMD EPYC).", "HSE06 band edges of BaNiO₃, at listed points and over the zone, in our DFT code (10 atoms): 20 s on 16 vCPUs (Intel Xeon).", "HSE06 band edges of ZnAl₂S₄, at listed points and over the zone, in our DFT code (14 atoms): 23 s on 16 vCPUs (Intel Xeon)."]}